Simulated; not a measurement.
{"series": "Thermal ALD from MoO2I2 and Al(CH3)3", "what_changes": "the film or its face", "about": "These values are gathered from the members' own records, and the series may have further members that aren't given here. A pair of members is compared in the methods that have both. The methods disagree on it if two put it in opposite orders, each by more than any stated margin, and it's otherwise too close to tell if one is within that margin. Signs are counted likewise. A percentage is null where the mean size is within the margin. Agreement between methods doesn't show that they're right.", "quantities": [{"quantity": "the lowest temperature at which the precursor by itself goes on depositing its metal, or a carbide, nitride, oxide or phosphide of it, in K", "methods_and_checks": ["Our own mean-field simulations of thermal ALD on one face of the film, every 25 °C from 50 to 650 °C, with rate constants from plane-wave DFT: rev-vdW-DF2's structures and vibrations, and each functional's single points. Doses are 10 Pa of the precursor for 2 s and 100 Pa of each co-reactant for 10 s. optB88-vdW is close kin to rev-vdW-DF2, and RPBE has no dispersion, which can give a molecule a false barrier to landing. The model has only the film's own surface and buries free carbon only where a quantity says so, so it can miss the decomposition that ends a real window. It assumes that by-products never return, so that an uphill cycle can run, that a dose of Si or B limits itself, and that just one layer of a compound film can react in a cycle, and mixes freely. It also assumes that H and a co-reactant's own species don't crowd the precursor's, though in DFT's layers they do. Many windows rest on that, so a note gives rev-vdW-DF2's value with shared crowding where it differs. Each cycle has its own list of steps, whose choice can change a carbon-bearing precursor's growth hundreds of times, and decide whether there is any. A full layer can jam, since a step's products need their whole size in it, which can give a false lack of growth. Growth can be very sensitive to those sizes: making one residue 7% smaller cut one cycle's a hundredfold, and giving fragments that differ only in H their own sizes, in place of one, moved some onsets by over 200 K, in several functionals alike. Growth counts as the film's where it's near its composition, the precursor doesn't go on depositing with its residues, and no one foreign solid stays favoured, with over one atom a nm² of its foreign elements on the face, through all the doses (in unlimited growth, the precursor's) of the last cycle, or of most of the last ones where they swing. One usually is after some dose, so a real film may be impure. Growth doesn't count as self-limited where a longer dose of the precursor, or of a co-reactant with Al or Zn, was found to raise the deposit steeply, to several layers. All four functionals put every checked deposition from a halide, a carbonyl or RuO4 too far uphill, by about half of its enthalpy's mean size, so a lack of growth, or etching, may be false even where they agree. This model missed our pass mark against published processes (70% of each outcome right, and temperatures within 50 K, better than guessing their median and 75% in order). So did an earlier version, whose cases guided its changes. It ran at its own doses, on flat faces, and is fitted to no case, but wasn't built blind to any. Growth counted, self-limited or not, at any temperature that the paper tried, unless one foreign solid stayed favoured. The figures are rev-vdW-DF2's. Its new cases are too few for a pass. Of 6 processes that grew the metal, it grew it in 3, but all of those are just old cases with one more dose. In 6 that grew an oxide or a nitride, it grew no metal, but nothing else either. For 7 precursors, its temperatures of decomposition were a mean 219 K from the published ones (42% of the absolute temperature; +162 K with its sign), or 120 K (23%; +40 K) if their carbon can become graphite, against 85 K for guessing their median. Many of the published ones are only upper bounds, and one is disputed. On the old cases, which are no test of the changes, it grew the metal in 19 of the 24 that did (RPBE in 4, and rev-vdW-DF2 in 2 if every adsorbate crowds every other), and wrongly in 3 of the 11 that didn't. It was off by 78 K (16%; +58 K) in 18 lowest reported temperatures of growth, against 47 K for guessing, and by 267 K (50%; +255 K) in 8 of decomposition, or 126 K (24%; +37 K) with graphite, against 86 K. Temperatures outside 50 to 650 °C count as those ends, and without graphite 9 of the 15 precursors didn't decompose below 650 °C. Most of the processes that grew the metal burn the ligands of Ru, Rh or Ir, and none confirms the model's growth from a chloride, or of a silicide or an aluminide. The model also missed our pass mark on published processes for Co, Cu, Ni, Pt, W and four nitrides, with no silicide or aluminide among them. They were listed beforehand, but the model was then changed after runs on closely related cycles, and a few weren't calculated. In rev-vdW-DF2 it grew the metal in 13 of 15 that did (7 if every adsorbate crowds every other, and 4 in RPBE), though two of those were only a Cu precursor's own decomposition. The count stayed at 13 until more of nitrogen's steps were added, which made it 14, but that came after these results had been seen, so the gain is no test. It grew the metal in just 2 of 12 more that had been set aside as poorer tests. It grew a conducting nitride in 2 of 10 that did, and only from 450 °C. Of 28 that gave an oxide, another nitride or nothing, it wrongly grew the conductor in 11 (4 with that crowding), and nothing in 14. With O₂ or O₃ as the only co-reactant, all 12 processes of Co, Cu, Ni and W really gave oxides, but it gave the metal in 7. It was off by a mean 122 K (23% of the absolute temperature; +89 K with its sign) in 11 lowest reported temperatures of growth, most of all on the nitrides, against 79 K for guessing their median. In 11 temperatures of decomposition, many only bounds and none on Cu or Ni, it was off by 264 K (51%; +264 K), or 135 K (26%; +84 K) with graphite, against 66 K. Those figures count as 650 °C the 2 that didn't grow below that, and the 7 that didn't decompose (1 with graphite)."], "members": [{"member": "Mo(110)", "note": "None up to 923 K in rev-vdW-DF2, r²SCAN+rVV10, optB88-vdW and RPBE. In rev-vdW-DF2 MoO2I2's dose is over 10,000 times its vapour pressure at 50 to 75 °C, so it would probably just condense there. The model doesn't let it, so any growth there may be false. Near or below the simulated amounts of O*, DFT's layers rebuild the face or react, so their saturation is unsure, and a real face may go on reacting."}, {"member": "Mo(111)", "note": "None up to 923 K in RPBE. MoO2I or MoO3 leaves as fast as its vapour pressure in the model allows at 550 and 650 °C in rev-vdW-DF2; 550 to 650 °C in optB88-vdW. That rate is an upper bound, and the pressure can be several powers of ten off, so any etching, onset or end of growth there is unsure. In rev-vdW-DF2 MoO2I2's dose is over 10,000 times its vapour pressure at 50 to 75 °C, so it would probably just condense there. The model doesn't let it, so any growth there may be false. In rev-vdW-DF2 at 125 to 650 °C the cycles leave over 1.5 units of adsorbed oxide on each nm². Its crowding is from DFT's layers, which from 5 or 6 units a nm² are two storeys of linked oxide, so a real face may go on oxidising. Those curves are unsure among O*, and any oxyhalides keep their footprints. ", "rev-vdW-DF2": 523.0, "r²SCAN+rVV10": 573.0, "optB88-vdW": 498.0}, {"member": "Mo(321)", "note": "None up to 923 K in r²SCAN+rVV10 and RPBE. In RPBE it may lie at a temperature above 673 K whose equations couldn't be integrated. In the model all sites are alike, and each fragment and top has the best place that was found, so on this face every site can act as the step's edge, and the terraces have no paths of their own. MoO3 leaves as fast as its vapour pressure in the model allows at 650 °C in rev-vdW-DF2. That rate is an upper bound, and the pressure can be several powers of ten off, so any etching, onset or end of growth there is unsure. In rev-vdW-DF2 MoO2I2's dose is over 10,000 times its vapour pressure at 50 to 75 °C, so it would probably just condense there. The model doesn't let it, so any growth there may be false. In rev-vdW-DF2 at 50 to 150 °C the cycles leave over 1.5 units of adsorbed oxide on each nm². It's crowded by its footprint, a rough rule on which the growth can depend strongly. Near or below the simulated amounts of O*, DFT's layers rebuild the face or react, so their saturation is unsure, and a real face may go on reacting.", "rev-vdW-DF2": 523.0, "optB88-vdW": 523.0}], "agreement": {"margin": 25.0, "all methods": {"on_each_member's_sign": {"agree": 2, "disagree": 0}, "on_each_pair's_order": {"agree": 0, "disagree": 0, "too_close_to_tell": 1}}, "optB88-vdW against rev-vdW-DF2": {"on_each_member's_sign": {"agree": 2, "disagree": 0}, "on_each_pair's_order": {"agree": 0, "disagree": 0, "too_close_to_tell": 1}, "mean_difference": -12.5, "mean_absolute_difference_as_percent_of_the_mean_size": 2.4, "mean_absolute_difference_in_changes_between_members_as_percent_of_their_mean_size": null}}}, {"quantity": "the width of the film's window of self-limited growth up to 400 °C, in K (25 for each temperature in it)", "methods_and_checks": ["Our own mean-field simulations of thermal ALD on one face of the film, every 25 °C from 50 to 650 °C, with rate constants from plane-wave DFT: rev-vdW-DF2's structures and vibrations, and each functional's single points. Doses are 10 Pa of the precursor for 2 s and 100 Pa of each co-reactant for 10 s. optB88-vdW is close kin to rev-vdW-DF2, and RPBE has no dispersion, which can give a molecule a false barrier to landing. The model has only the film's own surface and buries free carbon only where a quantity says so, so it can miss the decomposition that ends a real window. It assumes that by-products never return, so that an uphill cycle can run, that a dose of Si or B limits itself, and that just one layer of a compound film can react in a cycle, and mixes freely. It also assumes that H and a co-reactant's own species don't crowd the precursor's, though in DFT's layers they do. Many windows rest on that, so a note gives rev-vdW-DF2's value with shared crowding where it differs. Each cycle has its own list of steps, whose choice can change a carbon-bearing precursor's growth hundreds of times, and decide whether there is any. A full layer can jam, since a step's products need their whole size in it, which can give a false lack of growth. Growth can be very sensitive to those sizes: making one residue 7% smaller cut one cycle's a hundredfold, and giving fragments that differ only in H their own sizes, in place of one, moved some onsets by over 200 K, in several functionals alike. Growth counts as the film's where it's near its composition, the precursor doesn't go on depositing with its residues, and no one foreign solid stays favoured, with over one atom a nm² of its foreign elements on the face, through all the doses (in unlimited growth, the precursor's) of the last cycle, or of most of the last ones where they swing. One usually is after some dose, so a real film may be impure. Growth doesn't count as self-limited where a longer dose of the precursor, or of a co-reactant with Al or Zn, was found to raise the deposit steeply, to several layers. All four functionals put every checked deposition from a halide, a carbonyl or RuO4 too far uphill, by about half of its enthalpy's mean size, so a lack of growth, or etching, may be false even where they agree. This model missed our pass mark against published processes (70% of each outcome right, and temperatures within 50 K, better than guessing their median and 75% in order). So did an earlier version, whose cases guided its changes. It ran at its own doses, on flat faces, and is fitted to no case, but wasn't built blind to any. Growth counted, self-limited or not, at any temperature that the paper tried, unless one foreign solid stayed favoured. The figures are rev-vdW-DF2's. Its new cases are too few for a pass. Of 6 processes that grew the metal, it grew it in 3, but all of those are just old cases with one more dose. In 6 that grew an oxide or a nitride, it grew no metal, but nothing else either. For 7 precursors, its temperatures of decomposition were a mean 219 K from the published ones (42% of the absolute temperature; +162 K with its sign), or 120 K (23%; +40 K) if their carbon can become graphite, against 85 K for guessing their median. Many of the published ones are only upper bounds, and one is disputed. On the old cases, which are no test of the changes, it grew the metal in 19 of the 24 that did (RPBE in 4, and rev-vdW-DF2 in 2 if every adsorbate crowds every other), and wrongly in 3 of the 11 that didn't. It was off by 78 K (16%; +58 K) in 18 lowest reported temperatures of growth, against 47 K for guessing, and by 267 K (50%; +255 K) in 8 of decomposition, or 126 K (24%; +37 K) with graphite, against 86 K. Temperatures outside 50 to 650 °C count as those ends, and without graphite 9 of the 15 precursors didn't decompose below 650 °C. Most of the processes that grew the metal burn the ligands of Ru, Rh or Ir, and none confirms the model's growth from a chloride, or of a silicide or an aluminide. The model also missed our pass mark on published processes for Co, Cu, Ni, Pt, W and four nitrides, with no silicide or aluminide among them. They were listed beforehand, but the model was then changed after runs on closely related cycles, and a few weren't calculated. In rev-vdW-DF2 it grew the metal in 13 of 15 that did (7 if every adsorbate crowds every other, and 4 in RPBE), though two of those were only a Cu precursor's own decomposition. The count stayed at 13 until more of nitrogen's steps were added, which made it 14, but that came after these results had been seen, so the gain is no test. It grew the metal in just 2 of 12 more that had been set aside as poorer tests. It grew a conducting nitride in 2 of 10 that did, and only from 450 °C. Of 28 that gave an oxide, another nitride or nothing, it wrongly grew the conductor in 11 (4 with that crowding), and nothing in 14. With O₂ or O₃ as the only co-reactant, all 12 processes of Co, Cu, Ni and W really gave oxides, but it gave the metal in 7. It was off by a mean 122 K (23% of the absolute temperature; +89 K with its sign) in 11 lowest reported temperatures of growth, most of all on the nitrides, against 79 K for guessing their median. In 11 temperatures of decomposition, many only bounds and none on Cu or Ni, it was off by 264 K (51%; +264 K), or 135 K (26%; +84 K) with graphite, against 66 K. Those figures count as 650 °C the 2 that didn't grow below that, and the 7 that didn't decompose (1 with graphite)."], "members": [{"member": "Mo(110)", "note": "MoO2I leaves as fast as its vapour pressure in the model allows at 500 °C in rev-vdW-DF2; 525 to 550 °C in optB88-vdW. That rate is an upper bound, and the pressure can be several powers of ten off, so any etching, onset or end of growth there is unsure. In rev-vdW-DF2 MoO2I2's dose is over 10,000 times its vapour pressure at 50 to 75 °C, so it would probably just condense there. The model doesn't let it, so any growth there may be false. Near or below the simulated amounts of C* and O*, DFT's layers rebuild the face or react, so their saturation is unsure, and a real face may go on reacting.", "rev-vdW-DF2": 0.0, "r²SCAN+rVV10": 0.0, "optB88-vdW": 0.0, "RPBE": 0.0}, {"member": "Mo(111)", "note": "MoO2I or MoO3 leaves as fast as its vapour pressure in the model allows at 500 to 550 and 625 to 650 °C in rev-vdW-DF2; 600 °C in r²SCAN+rVV10; 525 to 650 °C in optB88-vdW. That rate is an upper bound, and the pressure can be several powers of ten off, so any etching, onset or end of growth there is unsure. In rev-vdW-DF2 MoO2I2's dose is over 10,000 times its vapour pressure at 50 to 75 °C, so it would probably just condense there. The model doesn't let it, so any growth there may be false. In rev-vdW-DF2 at 125 to 650 °C the cycles leave over 1.5 units of adsorbed oxide on each nm². Its crowding is from DFT's layers, which from 5 or 6 units a nm² are two storeys of linked oxide, so a real face may go on oxidising. Those curves are unsure among O*, and any oxyhalides keep their footprints. ", "rev-vdW-DF2": 0.0, "r²SCAN+rVV10": 0.0, "optB88-vdW": 0.0, "RPBE": 0.0}, {"member": "Mo(321)", "note": "In the model all sites are alike, and each fragment and top has the best place that was found, so on this face every site can act as the step's edge, and the terraces have no paths of their own. MoO3 leaves as fast as its vapour pressure in the model allows at 650 °C in rev-vdW-DF2. That rate is an upper bound, and the pressure can be several powers of ten off, so any etching, onset or end of growth there is unsure. In rev-vdW-DF2 MoO2I2's dose is over 10,000 times its vapour pressure at 50 to 75 °C, so it would probably just condense there. The model doesn't let it, so any growth there may be false. In rev-vdW-DF2 at 50 to 150 °C the cycles leave over 1.5 units of adsorbed oxide on each nm². It's crowded by its footprint, a rough rule on which the growth can depend strongly. Near or below the simulated amounts of C* and O*, DFT's layers rebuild the face or react, so their saturation is unsure, and a real face may go on reacting.", "rev-vdW-DF2": 0.0, "r²SCAN+rVV10": 0.0, "optB88-vdW": 0.0, "RPBE": 0.0}], "agreement": {"margin": 25.0, "all methods but RPBE": {"on_each_member's_sign": {"agree": 0, "disagree": 0, "too_close_to_tell": 3}, "on_each_pair's_order": {"agree": 0, "disagree": 0, "too_close_to_tell": 3}}, "all methods": {"on_each_member's_sign": {"agree": 0, "disagree": 0, "too_close_to_tell": 3}, "on_each_pair's_order": {"agree": 0, "disagree": 0, "too_close_to_tell": 3}}, "r²SCAN+rVV10 against rev-vdW-DF2": {"on_each_member's_sign": {"agree": 0, "disagree": 0, "too_close_to_tell": 3}, "on_each_pair's_order": {"agree": 0, "disagree": 0, "too_close_to_tell": 3}, "mean_difference": 0.0, "mean_absolute_difference_as_percent_of_the_mean_size": null, "mean_absolute_difference_in_changes_between_members_as_percent_of_their_mean_size": null}, "optB88-vdW against rev-vdW-DF2": {"on_each_member's_sign": {"agree": 0, "disagree": 0, "too_close_to_tell": 3}, "on_each_pair's_order": {"agree": 0, "disagree": 0, "too_close_to_tell": 3}, "mean_difference": 0.0, "mean_absolute_difference_as_percent_of_the_mean_size": null, "mean_absolute_difference_in_changes_between_members_as_percent_of_their_mean_size": null}, "RPBE against rev-vdW-DF2": {"on_each_member's_sign": {"agree": 0, "disagree": 0, "too_close_to_tell": 3}, "on_each_pair's_order": {"agree": 0, "disagree": 0, "too_close_to_tell": 3}, "mean_difference": 0.0, "mean_absolute_difference_as_percent_of_the_mean_size": null, "mean_absolute_difference_in_changes_between_members_as_percent_of_their_mean_size": null}}}]}